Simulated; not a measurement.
{"film": "amorphous In–Ga–Zn oxide (In:Ga:Zn = 1:2:1)", "defect": "an added H₂ molecule", "series": "H₂ molecules in amorphous In–Ga–Zn oxide (In:Ga:Zn = 1:2:1), from site to site", "method": "Plane-wave PAW DFT in our DFT code, at the one k-point (¼, ¼, ¼) and at the film's own fixed lattice. r²SCAN found the structures, with the middle of a smooth cutoff at 330 eV in the searches and then at 540 eV. HSE06, DD-PBE0 and HISS are single points at those structures, at 510 eV. DD-PBE0 has 1/ε∞ = 0.287 of exact exchange, by the film's calculated ε∞, and HISS is a double range-separated hybrid. An even number of electrons was relaxed without spin, and then tested for a lower magnetic state in r²SCAN, but in the hybrids only at saddles with a narrow gap. \"HSE06, relaxed\" is no single point, but has each structure converged again in HSE06. At each charge DFT relaxed starting structures about the site, and for a full shell that stayed there a learned potential proposed more. The lowest form at the site was taken, which needn't be the lowest in the cell. Where hops were searched, it then settled, step by step, into any lower minimum that it reaches with its electrons kept, either over less than 0.2 eV or, if that minimum is no hop away, by a way no higher than its lowest hop. Values are for the settled form unless they say otherwise. Only intact H₂ was searched, and a split pair may lie lower. Its turning is treated as a harmonic vibration, which is crude in a wide void. A hop moves an O or H by over 1.5 Å to another site, or changes what an H is bonded to. It keeps any trapped electrons at every minimum and saddle on its way, and in r²SCAN has a barrier back of at least 0.15 eV. Its barrier is r²SCAN's highest saddle over the start, with no zero-point energy or correction for images. Where it has several, those within 0.1 eV of that one were tested too, and some lower ones, as where its prefactor is large. Its rate adds the waiting time over any of them that lengthens the wait by a quarter or more in some method. An untested one may still be the slowest. A rate is along that one way, and counts no time in any minimum but the start. A hop's end may fall further. A single hop may be undone, so these aren't the activation energies of diffusion. Climbing-image nudged elastic bands (NEBs) ran towards the likeliest neighbouring minima. A saddle was sought at each hump, and any that converged was relaxed down both sides, until saddles, or NEBs with no hump, joined the two ends, or a few rounds had run. The lowest hops found are given, with each sort of end in turn. Rates are from harmonic transition-state theory with quantum modes and no thermal expansion, times Skodje and Truhlar's tunnelling factor for a parabolic barrier. A prefactor is one saddle's rate divided by exp(−barrier/kT), so it includes the zero-point energy, which the barrier leaves out. Every method's rate has r²SCAN's prefactor, in which any other mode within 15 cm⁻¹ of zero counts as 15. The modes are the whole cell's, at the lower cutoff. Structures and charges are r²SCAN's. In, Ga and Zn count as bonded to O within 2.65, 2.35 and 2.5 Å, and to H within 2.45, 2.2 and 2.25. A bond to O is broken or made if it passes that by 0.15 Å on both sides. Coordinates are in Å from the O, the vacant site, the H or the middle of two H.", "film's_making": "The film is modelled by 8 cubic, periodic and stoichiometric cells of 171 atoms, with no surface and no hydrogen of their own. A learned potential cooled each from a melt, at 10 K/ps from 1,900 to 700 K, at no pressure. r²SCAN relaxed the cells to zero pressure, though a cube keeps a shear stress of about 1 GPa, and aged them: it put a vacancy (neutral, and +2) or a proton at each O, or a hydride beside each metal atom, relaxed, undid that and relaxed again, and kept any form that was over 0.04 eV lower with no O–O or metal–metal bond. A wider search can still find lower ones. A sputtered or ALD film isn't made so, and its structure may differ.", "known_errors": "At 34 sites r²SCAN's search was repeated with twice the effort and another seed. Of their 50 lowest barriers, 37 stayed within 0.05 eV. The rest moved by a median of 24%, and three several-fold, mostly as the defect began in another form. At the full cutoff and with opposite finite differences, 12 hops' r²SCAN prefactors moved by 0.08 of a decade (root mean square; 20%), but the harmonic approximation itself wasn't tested. Converged again in cells eight times as large, in r²SCAN at the lower cutoff, 61 barriers moved by 0.10 eV (root mean square; 12% of their mean), and most where the defect rearranges the film widely. Nine more had saddles whose filled level lay over r²SCAN's conduction edge or within 0.3 eV of it, and at least four of those ionised. Even with their electrons kept at the defect, the nine fell by 25% on average (17% in HSE06 at those structures), and two by over 75%. At the same structures, 31 r²SCAN barriers differed in VASP by 0.05 eV (root mean square; 6%). Against the RPA at the same structures, 36 barriers of defects with H were on average 12% lower in r²SCAN, and 7 to 8% in HSE06 and DD-PBE0, while HISS's scattered by 12%. For 24 of bare vacancies, the root mean square difference was 5% in HSE06 and DD-PBE0, 10% in r²SCAN and 14% in HISS.", "lab_check": "We found no measured barrier or rate that is known to be this defect's, so these values are unchecked. Models of films' anneals and transistors' drift that were built on like calculations have missed their tests against measurements.", "cell": {"atoms": "In18 Ga36 Zn18 O99", "side_Å": 12.93, "film's_density_g/cm³": 5.66}, "site": "cell 8, site 106, an O that was chosen beside its cell's widest void", "charges": [{"charge": "0", "start": {"hydrogen_is": "H₂", "hydrogen": [{"nearest_O_Å": 2.523, "other_H_Å": 0.747, "Bader_charge_e": -0.04}, {"nearest_O_Å": 2.604, "other_H_Å": 0.747, "Bader_charge_e": 0.04}]}, "search": "66 relaxations at neighbouring places, 60 NEBs and 67 saddles", "hops": [{"hop": "from H₂ to one H on metal and a hydroxyl", "saddles_on_the_way": 1, "H_moves_Å": [1.24, 1.63], "film's_change": {"furthest_move": "O by 0.31 Å"}, "saddle": {"its_unstable_mode_moves_most": "H", "hydrogen": [{"nearest_O_Å": 2.287, "its_metals": "Ga at 1.95 Å (4 O)", "other_H_Å": 0.974, "Bader_charge_e": -0.4}, {"nearest_O_Å": 1.32, "next_O_Å": 2.66, "between_those_O_Å": 3.43, "nearest_O's_metals": "Ga at 1.96 Å (5 O), Ga at 1.98 Å (5 O), Zn at 2.07 Å (4 O)", "other_H_Å": 0.974, "Bader_charge_e": 0.39}], "atoms_within_3.5_Å_of_the_moving_H_xyz": "H 0.00 0.00 0.00; H 0.76 0.43 -0.44; O -0.96 -0.75 0.50; Zn 0.06 -2.49 0.01; O 1.75 0.90 1.78; O -1.71 0.12 -2.07; Ga 2.59 0.80 0.11; Ga -2.58 -0.84 -0.60; O 1.48 -2.07 1.16; Zn 1.07 -0.76 2.49; Ga -0.17 -0.48 -2.82; O 0.10 -2.17 -2.07; Ga -1.95 -1.06 2.19; O 1.38 0.49 -3.16; O -0.69 -0.30 3.40", "imaginary_wavenumber_cm⁻¹": 913}, "end": {"hydrogen_is": "one H on metal and a hydroxyl", "hydrogen": [{"nearest_O_Å": 2.561, "its_metals": "Ga at 1.60 Å (4 O)", "other_H_Å": 1.956, "Bader_charge_e": -0.44}, {"nearest_O_Å": 0.974, "next_O_Å": 2.65, "between_those_O_Å": 2.78, "nearest_O's_metals": "Ga at 2.00 Å (5 O), Ga at 2.03 Å (5 O), Zn at 2.18 Å (4 O)", "other_H_Å": 1.956, "Bader_charge_e": 0.6}]}, "end_over_the_start_eV": {"r²SCAN": -0.1, "HSE06": -0.12, "DD-PBE0": -0.12, "HISS": -0.07, "HSE06, relaxed": -0.12}, "barrier_eV": {"r²SCAN": 0.52, "HSE06": 0.61, "DD-PBE0": 0.64, "HISS": 0.78, "HSE06, relaxed": 0.61}, "barrier's_range_across_methods": {"eV": 0.26, "percent_of_their_mean": 41}, "zero-point_change_eV": -0.06, "rates": {"100 °C": {"prefactor_THz": 8.2, "log10_of_the_rate_per_second": {"r²SCAN": 5.8, "HSE06": 4.7, "DD-PBE0": 4.2, "HISS": 2.3, "HSE06, relaxed": 4.7}, "range_in_decades": 3.5, "H's_rate_over_D's": 3.1}, "250 °C": {"prefactor_THz": 2.8, "log10_of_the_rate_per_second": {"r²SCAN": 7.4, "HSE06": 6.6, "DD-PBE0": 6.3, "HISS": 4.9, "HSE06, relaxed": 6.6}, "range_in_decades": 2.5, "H's_rate_over_D's": 2.5}, "400 °C": {"prefactor_THz": 1.5, "log10_of_the_rate_per_second": {"r²SCAN": 8.3, "HSE06": 7.6, "DD-PBE0": 7.4, "HISS": 6.3, "HSE06, relaxed": 7.6}, "range_in_decades": 1.9, "H's_rate_over_D's": 2.2}}}, {"hop": "from H₂ to one H on metal and a hydroxyl", "saddles_on_the_way": 3, "H_moves_Å": [2.37, 1.83], "film's_change": {"furthest_move": "In by 1.27 Å", "move_over_0.5_Å": "1 In, 3 O and 1 Ga", "bonds_broken": "2 In–O and 1 Ga–O", "bonds_made": "1 In–O and 1 Zn–O"}, "saddle": {"its_unstable_mode_moves_most": "H", "hydrogen": [{"nearest_O_Å": 1.247, "next_O_Å": 2.71, "between_those_O_Å": 2.92, "nearest_O's_metals": "Ga at 1.84 Å (4 O), Ga at 1.88 Å (5 O)", "other_H_Å": 0.992, "Bader_charge_e": 0.42}, {"nearest_O_Å": 2.226, "its_metals": "Ga at 1.85 Å (4 O)", "other_H_Å": 0.992, "Bader_charge_e": -0.42}], "atoms_within_3.5_Å_of_the_moving_H_xyz": "H 0.00 0.00 0.00; H 0.55 -0.01 0.82; O -0.53 0.21 -1.11; Ga 0.58 1.63 -1.44; Ga 0.75 1.62 1.69; Ga -1.52 -1.30 -1.63; O 0.45 2.67 0.13; O -1.04 1.44 2.10; O -2.16 -1.96 0.24; O -0.29 -2.69 -1.30; O 2.63 1.22 1.55; O 2.45 1.51 -1.69; O -3.20 1.01 0.29", "imaginary_wavenumber_cm⁻¹": 817}, "end": {"hydrogen_is": "one H on metal and a hydroxyl", "hydrogen": [{"nearest_O_Å": 0.995, "next_O_Å": 2.73, "between_those_O_Å": 3.01, "nearest_O's_metals": "Ga at 1.89 Å (4 O), Ga at 1.95 Å (5 O)", "other_H_Å": 1.539, "Bader_charge_e": 0.59}, {"nearest_O_Å": 2.446, "its_metals": "Ga at 1.66 Å (4 O)", "other_H_Å": 1.539, "Bader_charge_e": -0.48}]}, "end_over_the_start_eV": {"r²SCAN": 0.69, "HSE06": 0.64, "DD-PBE0": 0.66, "HISS": 0.77, "HSE06, relaxed": 0.63}, "barrier_eV": {"r²SCAN": 0.87, "HSE06": 0.89, "DD-PBE0": 0.91, "HISS": 1.04, "HSE06, relaxed": 0.88}, "barrier's_range_across_methods": {"eV": 0.16, "percent_of_their_mean": 18}, "zero-point_change_eV": -0.02, "rates": {"100 °C": {"prefactor_THz": 6.5, "log10_of_the_rate_per_second": {"r²SCAN": 1.0, "HSE06": 0.8, "DD-PBE0": 0.5, "HISS": -1.2, "HSE06, relaxed": 0.9}, "range_in_decades": 2.2, "H's_rate_over_D's": 2.5}, "250 °C": {"prefactor_THz": 3.1, "log10_of_the_rate_per_second": {"r²SCAN": 4.1, "HSE06": 3.9, "DD-PBE0": 3.7, "HISS": 2.5, "HSE06, relaxed": 4.0}, "range_in_decades": 1.6, "H's_rate_over_D's": 2.3}, "400 °C": {"prefactor_THz": 2.0, "log10_of_the_rate_per_second": {"r²SCAN": 5.7, "HSE06": 5.7, "DD-PBE0": 5.4, "HISS": 4.5, "HSE06, relaxed": 5.7}, "range_in_decades": 1.2, "H's_rate_over_D's": 2.1}}}, {"hop": "H₂ moves to another place", "saddles_on_the_way": 2, "H_moves_Å": [6.32, 5.43], "film's_change": {"furthest_move": "O by 0.17 Å"}, "saddle": {"its_unstable_mode_moves_most": "H", "hydrogen": [{"nearest_O_Å": 2.122, "other_H_Å": 0.739, "Bader_charge_e": 0.01}, {"nearest_O_Å": 2.022, "its_metals": "Ga at 2.15 Å (4 O)", "other_H_Å": 0.739, "Bader_charge_e": -0.04}], "atoms_within_3.5_Å_of_the_moving_H_xyz": "H 0.00 0.00 0.00; H 0.55 0.49 -0.10; O 0.51 -0.60 1.97; O 0.68 -2.10 -0.30; O 0.48 0.74 -2.10; Ga -0.61 1.97 -1.14; Zn -0.72 -2.02 1.02; Ga -0.18 1.08 2.15; Ga 1.95 -1.28 0.92; O -0.62 2.33 0.72; Ga 1.54 -0.85 -1.99; O -2.32 -1.07 0.82; O -2.30 1.26 -1.65; O 2.90 -0.93 -0.72; In -3.15 -0.63 -0.99", "imaginary_wavenumber_cm⁻¹": 447}, "end": {"hydrogen_is": "H₂", "hydrogen": [{"nearest_O_Å": 2.152, "its_metals": "In at 2.45 Å (5 O)", "other_H_Å": 0.752, "Bader_charge_e": -0.02}, {"nearest_O_Å": 2.126, "its_metals": "In at 2.38 Å (5 O)", "other_H_Å": 0.752, "Bader_charge_e": -0.01}]}, "end_over_the_start_eV": {"r²SCAN": 0.58, "HSE06": 0.61, "DD-PBE0": 0.6, "HISS": 0.6, "HSE06, relaxed": 0.61}, "barrier_eV": {"r²SCAN": 1.64, "HSE06": 1.64, "DD-PBE0": 1.64, "HISS": 1.71, "HSE06, relaxed": 1.61}, "barrier's_range_across_methods": {"eV": 0.09, "percent_of_their_mean": 5}, "zero-point_change_eV": 0.06, "rates": {"100 °C": {"prefactor_THz": 0.94, "log10_of_the_rate_per_second": {"r²SCAN": -10.2, "HSE06": -10.1, "DD-PBE0": -10.2, "HISS": -11.1, "HSE06, relaxed": -9.8}, "range_in_decades": 1.2, "H's_rate_over_D's": 1.0}, "250 °C": {"prefactor_THz": 1.3, "log10_of_the_rate_per_second": {"r²SCAN": -3.7, "HSE06": -3.6, "DD-PBE0": -3.7, "HISS": -4.3, "HSE06, relaxed": -3.4}, "range_in_decades": 0.9, "H's_rate_over_D's": 1.1}, "400 °C": {"prefactor_THz": 1.5, "log10_of_the_rate_per_second": {"r²SCAN": -0.1, "HSE06": -0.1, "DD-PBE0": -0.1, "HISS": -0.6, "HSE06, relaxed": 0.1}, "range_in_decades": 0.7, "H's_rate_over_D's": 1.2}}}], "notes": ["It also shifts to and from a neighbouring place, over less than 0.2 eV and with too low a barrier back to count as a hop."]}], "note_on_the_runs": "A run of rough relaxations has up to four, with the time of all and the steps of the longest.", "run_times": ["rough r²SCAN relaxations of a search, in our DFT code, 18 runs (173 atoms): 97 to 501 s each on 8 vCPUs (AMD EPYC, Intel Xeon).", "rough r²SCAN bands, with their saddles and descents, in our DFT code, 60 runs (173 atoms): 112 to 2,075 s each on 8 vCPUs (AMD EPYC, Intel Xeon).", "r²SCAN saddle search and single point, in our DFT code, 3 runs (173 atoms): 268 to 405 s each on 8 vCPUs (AMD EPYC, Intel Xeon).", "single points in HSE06, DD-PBE0, HISS, with the search for lower states, in our DFT code, 6 runs (173 atoms): 38 to 61 s each on one H200.", "HSE06 saddle search and single point, in our DFT code, 3 runs (173 atoms): 30 to 42 s each on one H200.", "r²SCAN relaxation and single point, in our DFT code, 3 runs (173 atoms): 239 to 290 s each on 8 vCPUs (AMD EPYC).", "HSE06 relaxation and single point, in our DFT code, 3 runs (173 atoms): 25 to 32 s each on one H200.", "the whole cell's rough r²SCAN force constants, by finite differences, in our DFT code, 4 runs (173 atoms): 190 to 213 s each on one H200."]}